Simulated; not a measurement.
{"formula": "RaCaAs2", "space_group": "P-6m2", "property": "Bader charges", "method": {"name": "r²SCAN+rVV10, with Bader's analysis of the density", "program": "our DFT code", "known_error": "In our tests on over 100 crystals, our DFT code's and VASP's mean charges of an element differed by 0.01 e in the median, and by about 0.3 e at most, in perchlorates, where our DFT code's match a calculation with all the electrons."}, "notes": ["A Bader charge is not an oxidation state: in a salt it's usually smaller, and in an alloy it also counts how the atoms share the space.", "Our own script averages the atoms' charges, and gives any maximum of the density on a bond between two like atoms of a non-metal or metalloid to those atoms.", "Electrons between the atoms, as in an electride, count as an atom's unless the density has a maximum there.", "The values leave out spin–orbit coupling.", "The remaining notes are on the crystal's structure and ground state.", "Nearly all the compounds of Ra from which the hull is built are copies of like elements' compounds, so a missing competing phase is likelier than usual."], "caution": "The crystal's structure or ground state is in some doubt; see the notes after the results.", "structure": {"cell": {"a": 4.795, "c": 6.561}, "sites": [["Ra", "1a", 0, 0, 0], ["Ca", "1d", "1/3", "2/3", 0.5], ["As", "2i", "2/3", "1/3", 0.3086]], "relaxed_in": "r²SCAN+rVV10", "starting_structure": "a guess, made by putting other elements into another crystal's structure, with its cell estimated from like compounds, by learned potentials and a fit to DFT's volumes"}, "values": {"mean_charges_e": {"Ra": 1.34, "Ca": 1.42, "As": -1.38}, "mean_basin_volumes_Å3": {"Ra": 34.4, "Ca": 15.5, "As": 40.4}}, "ground_state": {"method": "r²SCAN+rVV10", "program": "our DFT code", "energy_above_hull_meV_per_atom": 11, "magnetic_order": "none"}, "notes_on_the_results": {"notes": ["The remaining notes are on the crystal's structure and ground state.", "The ground state's bands, in r²SCAN+rVV10, touch or overlap only slightly, and that functional can close a real gap."]}, "run_times": {"this_property": ["Our DFT code, r²SCAN+rVV10 single point with Bader charges (4 atoms, 1,960 k-points): 51 s on 4 vCPUs (Intel Xeon)."]}}